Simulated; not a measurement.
{"property": "cleavage with guests", "host": "Rh", "host_structure": "fcc", "plane": "(1 1 1)", "guest": "Cd on Rh sites", "coverage": "4.0 per nm², which is 1 in 4 of the plane's own cells", "series": ["The cleavage of fcc Rh on (1 1 1), with guests on Rh sites, 1 in 4 cells", "The cleavage of fcc Rh on (1 1 1), with Cd on Rh sites"], "definition": "The guests lie in an ordered sheet at the cut. The work of separation is the energy to part the crystal at a cut, per unit area, and so is the sum of the two new faces' energies. The rigid one moves the two sides apart with no atom relaxed, and the traction is its slope with the opening. The relaxed work's change for each guest is the guest's energy on the new face less that in the crystal, which is the segregation energy in Rice and Wang's theory of embrittlement. A negative one weakens the crystal. The number of guests is fixed, as in a fast fracture, and every cell is neutral. The relaxed work takes them from their lowest form in the crystal to their lowest on a face, and the rigid one parts the crystal as it has relaxed around them. The rigid values are those of one cut. The cut one layer further along, or one that leaves the guests on the other half, can be weaker. Other defects of the same atoms in the crystal, such as an interstitial guest beside a vacancy, weren't searched, and may be lower. The z axis is the plane's normal, so a slab's upper face is (1 1 1).", "method": "r²SCAN in VASP 6.6.1 (a patched build), on 28 sites that are 15.4 Å thick, in a cell of 5.37 × 5.37 Å at 60°, with about 12.5 Å of vacuum once they're apart. The learned potential PET-MAD ranked the plane's cuts, of which r²SCAN's lowest was taken, and searched the clean faces for a reconstruction in this cell. It then relaxed the guest from the faces' outermost Rh sites, and from each sort of Rh site in the crystal, in 22 relaxations. r²SCAN relaxed the lowest forms, and every value and structure here is DFT's. In the crystal the plane's lattice and the cell's lean were held, and its height relaxed on the coarser mesh, so the traction at no opening isn't quite zero. The guest was given no moment of its own in its relaxations. In the guest's relaxations, the host's own atoms were given moments only on a face whose clean form has some. Proposed forms in which a layer peels off, or a whole dense plane of a clean face slides onto other sites, were left out, since in a metastable crystal they begin another phase. The slab's middle, with 4 of its atoms, was held as in the crystal. The rest was relaxed on 25 k-points, and the energy is on 75 k-points, with Methfessel–Paxton smearing of 0.16 eV and, where its faces differ, a dipole correction. A relaxation had that only if the slab has a gap and its two vacuum levels differ by over 1 eV. The closed cell has the same points in the plane, and its cut was opened by lengthening its third vector, with fewer points along that as it opens, which can move the curve's tail by up to 3% of the work. All values are from plane waves to 600 eV and the PAW datasets Rh_sv_GW and Cd_GW. Stresses were corrected for the basis's Pulay stress. Moments, parallel on each face, were tried on any d elements among the atoms that lose bonds. A magnetic state is given if it's over 4 meV lower, so where moments are just setting in, a traction can be too high by a few per cent of the peak. PBEsol, RPBE and r²SCAN+rVV10 repeated the key energies, and the traction at r²SCAN's peak, as single points on its structures, strained to their own lattices, but for r²SCAN+rVV10, which is on r²SCAN's. The other functionals had the starting moments of r²SCAN's magnetic states, and tried no others. Bader's charges are from critic2. Neighbours are listed out to 3.28 Å, or to 1.22 times the nearest one's distance if that is more, and gaps are those on the k-mesh. There is no spin–orbit coupling, zero-point motion or temperature.", "known_errors": "On the cases calculated so far, the main method missed its check against published measurements, most of them taken from abstracts or at second hand: against solutes' measured enthalpies of segregation to elements' surfaces, the sign was right in 63 of 69. The size was off by 85% (0.33 eV) at the median of 30, and typically 1.7 times the measured one, and the order was right in 87% of the pairs whose measurements differ by over 30%. In a few tests, a finer k-mesh, a thicker slab or single points in a second code, our DFT code, moved a guest's change in the relaxed work by about 0.01 eV, or under 1% of its cell's work. A harder search of 9 random cases moved none by over 0.01 eV. Those forms are included, but a face, or a guest on a site, may have a lower one too. The changes in the rigid work and the traction depend far more on the guest's form, and on how it lies to the cut: with N in AlN, two equally low forms give the first as 0.0 and −1.0 eV. ", "doubts": ["Some of these results are doubtful; see the notes after them."], "change_in_the_relaxed_work_eV_per_guest": {"r2SCAN": -1.18, "PBEsol": -1.26, "RPBE": -1.17, "r2SCAN+rVV10": -1.22}, "agreement_on_that_change": "The methods agree on the sign. They span 0.09 eV, or 7% of their mean size.", "change_in_the_relaxed_work_percent": {"r2SCAN": -16.7, "PBEsol": -16.6, "RPBE": -20.0, "r2SCAN+rVV10": -14.6}, "change_in_the_rigid_work_eV_per_guest": {"r2SCAN": -0.8, "PBEsol": -0.87, "RPBE": -0.77, "r2SCAN+rVV10": -0.85}, "change_in_the_peak_traction_percent": {"r2SCAN": -12.2, "PBEsol": -12.5, "RPBE": -13.9, "r2SCAN+rVV10": -11.6}, "agreement_on_the_traction's_change": "The methods agree on the sign. They span 2.3 percentage points, or 18% of their mean size.", "relaxed_work_of_separation_J_per_m2": {"with_guests": {"r2SCAN": 3.78, "PBEsol": 4.09, "RPBE": 2.92, "r2SCAN+rVV10": 4.54}, "clean": {"r2SCAN": 4.54, "PBEsol": 4.91, "RPBE": 3.65, "r2SCAN+rVV10": 5.32}}, "peak_traction_GPa": {"with_guests": {"r2SCAN": 30.3, "PBEsol": 33.1, "RPBE": 25.7, "r2SCAN+rVV10": 32.8}, "clean": {"r2SCAN": 34.5, "PBEsol": 37.8, "RPBE": 29.8, "r2SCAN+rVV10": 37.1}}, "cut": {"bonds_broken_in_the_cell": "12 Rh–Rh of 2.69 Å", "outermost_atoms": "4 Rh on both faces", "gap_between_its_atomic_planes_ang": 2.19}, "perfect_crystal_r2SCAN": {"space_group": "Fm-3m (225)", "conventional_cell_to_which_the_indices_refer": {"a_ang": 3.8}, "atoms": [{"element": "Rh", "neighbours_ang": "12 Rh at 2.687", "bader_charge_e": 0.0}]}, "guest_in_the_crystal_r2SCAN": {"distance_from_the_cut's_middle_ang": 1.13, "neighbours_ang": "6 Rh at 2.687, 6 Rh at 2.760", "bader_charge_e": 0.51, "expansion_along_the_normal_on_the_coarser_mesh_ang": 0.12, "that_on_the_finer_mesh_estimated_from_its_remaining_stress_ang": 0.1, "starts_on_the_coarser_mesh": [{"start": "one of the search's", "ended": "as the one given"}], "structure": {"cell_ang": [[5.374, 0.0, 0.0], [2.687, 4.654, 0.0], [-2.687, -1.551, 15.481]], "atoms_ang": ["Rh 1.344 0.776 1.091", "Rh 2.685 1.550 3.330", "Rh 4.031 2.327 5.531", "Rh 5.373 3.102 7.734", "Rh 6.718 3.879 9.904", "Rh 8.041 4.642 12.109", "Rh 2.666 3.115 1.160", "Rh 4.031 3.880 3.330", "Rh 5.373 4.655 5.535", "Rh 6.718 5.431 7.734", "Rh 8.060 6.207 9.940", "Rh 9.405 7.006 12.109", "Rh 10.749 7.757 14.375", "Rh 4.031 0.752 1.160", "Rh 5.376 1.550 3.330", "Rh 6.718 2.326 5.535", "Rh 8.062 3.102 7.734", "Rh 9.405 3.877 9.940", "Rh 10.769 4.642 12.109", "Rh 12.092 5.430 14.375", "Rh 5.395 3.115 1.160", "Rh 6.718 3.879 3.365", "Rh 8.062 4.655 5.535", "Rh 9.405 5.430 7.738", "Rh 10.750 6.207 9.940", "Rh 12.092 6.981 12.179", "Rh 13.436 7.757 14.375", "Cd 9.405 5.430 14.375"]}}, "guest_on_a_face_r2SCAN": {"face": "upper", "height_over_the_host's_outermost_atom_ang": 0.6, "neighbours_ang": "6 Rh at 2.754, 3 Rh at 3.138", "bader_charge_e": 0.41, "work_function_eV": {"upper_face": 4.81, "lower_face": 5.15}, "starts_on_the_coarser_mesh": [{"start": "one of the search's", "ended": "as the one given"}], "structure": {"cell_ang": [[5.374, 0.0, 0.0], [2.687, 4.654, 0.0], [0.0, 0.0, 25.7]], "atoms_ang": ["Rh 1.343 0.776 6.294", "Rh 2.687 1.551 8.441", "Rh 4.031 2.327 10.626", "Rh 5.374 3.103 12.832", "Rh 6.718 3.878 15.009", "Rh 8.071 4.660 17.218", "Rh 2.687 3.103 6.298", "Rh 4.031 3.878 8.441", "Rh 5.373 4.655 10.620", "Rh 6.718 5.430 12.832", "Rh 8.061 6.205 15.037", "Rh 9.405 6.970 17.218", "Rh 10.751 7.755 19.348", "Rh 4.031 0.775 6.298", "Rh 5.374 1.551 8.441", "Rh 6.718 2.326 10.620", "Rh 8.061 3.103 12.832", "Rh 9.405 3.879 15.037", "Rh 10.739 4.660 17.218", "Rh 12.092 5.433 19.348", "Rh 5.374 3.103 6.298", "Rh 6.718 3.878 8.443", "Rh 8.062 4.655 10.620", "Rh 9.405 5.430 12.832", "Rh 10.748 6.205 15.037", "Rh 12.092 6.981 17.222", "Rh 13.433 7.755 19.348", "Cd 9.405 5.430 19.951"]}}, "clean_slab_r2SCAN": {"work_function_eV": 5.12, "largest_move_from_the_crystal's_sites_ang": 0.05}, "rigid_opening_with_guests_r2SCAN": {"columns": ["opening_ang", "energy_J_per_m2", "traction_GPa", "largest_moment_muB"], "rows": ["0 | 0.0 | 0.58 | –", "0.25 | 0.389 | 25.8 | –", "0.45 | 0.965 | 30.3 | –", "0.65 | 1.561 | 28.7 | –", "0.9 | 2.216 | 23.6 | –", "1.4 | 3.129 | 13.4 | –", "2.2 | 3.781 | 4.48 | 0.47", "apart | 4.08 | – | 0.47"]}, "rigid_opening_clean_r2SCAN": {"columns": ["opening_ang", "energy_J_per_m2", "traction_GPa"], "rows": ["0 | 0.0 | 0.17", "0.25 | 0.437 | 29.2", "0.45 | 1.093 | 34.5", "0.65 | 1.77 | 32.6", "0.9 | 2.513 | 26.8", "1.4 | 3.545 | 15.1", "2.2 | 4.276 | 4.88", "apart | 4.594 | –"]}, "notes_on_the_results": {"doubts": ["From either of two starts, a single point for PBEsol's value kept under half the moments of the state that it repeats, so it may be another magnetic state's.", "From either of two starts, a single point for RPBE's value kept under half the moments of the state that it repeats, so it may be another magnetic state's.", "r²SCAN gave the host's atoms at the faces moments of up to 0.47 μB, though the crystal isn't a magnet. It tends to overstate metals' magnetism."]}, "run_times": ["r²SCAN relaxation of the crystal, in VASP (1 atoms): 168 s on 16 vCPUs (AMD EPYC).", "a search of cuts and their faces on the learned potential PET-MAD (7 atoms): 60 s on 16 vCPUs (Intel Xeon).", "r²SCAN relaxation of a slab, in VASP (7 atoms): 399 s on 16 vCPUs (AMD EPYC).", "r²SCAN trial of moments, in VASP (7 atoms): 632 s on 16 vCPUs (AMD EPYC).", "r²SCAN relaxation of a slab, from a shake, in VASP (7 atoms): 745 s on 16 vCPUs (AMD EPYC).", "a search of faces in a wider cell on the learned potential PET-MAD (28 atoms): 215 s on 16 vCPUs (AMD EPYC).", "r²SCAN relaxation of a slab, in VASP, 2 runs (28 atoms): 482 to 1,893 s each on 32 vCPUs (AMD EPYC).", "r²SCAN trial of moments, in VASP (28 atoms): 1,344 s on 32 vCPUs (AMD EPYC).", "r²SCAN relaxation of a slab, from a shake, in VASP (28 atoms): 6,677 s on 32 vCPUs (AMD EPYC).", "a search of a guest's sites on the learned potential PET-MAD (28 atoms): 93 s on 16 vCPUs (AMD EPYC).", "r²SCAN single point of the closed cell, in VASP, 3 runs (28 atoms): 384 to 1,117 s each on 32 vCPUs (AMD EPYC, Intel Xeon).", "r²SCAN single point of a slab, in VASP, 4 runs (28 atoms): 1,616 to 4,169 s each on 32 vCPUs (AMD EPYC, Intel Xeon).", "r²SCAN single point of a partly opened cut, in VASP, 12 runs (28 atoms): 842 to 7,655 s each on 32 vCPUs (AMD EPYC, Intel Xeon).", "PBEsol relaxation of the crystal, in VASP (1 atoms): 27 s on 16 vCPUs (AMD EPYC).", "PBEsol single point of the closed cell, in VASP, 2 runs (28 atoms): 501 to 707 s each on 32 vCPUs (AMD EPYC).", "PBEsol single point of a slab, in VASP, 5 runs (28 atoms): 475 to 3,143 s each on 32 vCPUs (AMD EPYC, Intel Xeon).", "PBEsol single point of a partly opened cut, in VASP, 2 runs (28 atoms): 564 to 965 s each on 32 vCPUs (AMD EPYC).", "RPBE relaxation of the crystal, in VASP (1 atoms): 35 s on 16 vCPUs (AMD EPYC).", "RPBE single point of the closed cell, in VASP, 2 runs (28 atoms): 401 to 533 s each on 32 vCPUs (AMD EPYC).", "RPBE single point of a slab, in VASP, 5 runs (28 atoms): 646 to 3,123 s each on 32 vCPUs (AMD EPYC, Intel Xeon).", "RPBE single point of a partly opened cut, in VASP, 2 runs (28 atoms): 758 to 1,954 s each on 32 vCPUs (AMD EPYC).", "r²SCAN+rVV10 single point of the closed cell, in VASP, 2 runs (28 atoms): 573 to 865 s each on 32 vCPUs (AMD EPYC, Intel Xeon).", "r²SCAN+rVV10 single point of a slab, in VASP, 4 runs (28 atoms): 882 to 3,501 s each on 32 vCPUs (AMD EPYC, Intel Xeon).", "r²SCAN+rVV10 single point of a partly opened cut, in VASP, 2 runs (28 atoms): 1,178 to 1,761 s each on 32 vCPUs (AMD EPYC).", "r²SCAN relaxation of the crystal with its guest, in VASP (28 atoms): 1,806 s on 32 vCPUs (AMD EPYC)."]}